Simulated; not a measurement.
{"reaction": "W((CH3)3CN)2(N(CH3)2)2 + HCl → W((CH3)3CNH)((CH3)3CN)(N(CH3)2)2Cl", "what": "Addition in the gas: the H–Cl bond of HCl adds across W=(CH3)3CN, with Cl going to W.", "abbreviations": {"(CH3)3CN": "tert-butylimido, bound by N"}, "about": "One reaction of two uncharged molecules in the gas. The first is a precursor for atomic layer or chemical vapour deposition, a fragment of one or the product of its earlier exchanges, and the other a co-reactant, etchant, by-product or radical that it may meet. Such reactions run where doses overlap, and are only analogues of those on a surface. The reaction was listed by rule, so the same pair may react faster in another way, and its molecules may never have been made. Each is taken as a monomer, though some, such as BH3 and many of Al's, dimerise. Formulas show which atoms are joined, and no multiple bonds.", "method": {"program": "PySCF 2.15.1, in Gaussian basis sets with density fitting. Elements beyond Kr have scalar-relativistic core potentials, and lighter ones no relativity.", "search": "The learned potential OrbMol-v2 searched each molecule's shapes, conformers and spins. It sought the path from random guesses with the bonds half made, and by drawing the free molecules together, and followed each saddle down on both sides. Isomers of one complex are taken to interconvert freely.", "structures": "The lowest few forms of each molecule and the lowest path's saddles were relaxed in ωB97X-D3(BJ), in def2-TZVP with def2-SVP on C and H. So were that path's intermediates, and the reactants' complex and the deepest one where the potential binds them by over 34 kJ/mol, in one whole spin. That functional also gave the harmonic vibrations (by finite differences), the dipoles, the Mayer bond orders and the Hirshfeld charges, whose free atoms are spherical, spin-restricted Hartree–Fock ones.", "energies": "Single points on those structures in def2-TZVPD, with no counterpoise correction. ωB97M-V is the main method, and each molecule has the spin that is lowest in it. Open shells are unrestricted, and so is a singlet saddle, pair's complex or molecule with a partly filled d shell, where ωB97X-D3(BJ) finds that lower. Those states were tested for stability only in that functional, from which the others start. The d⁰ molecules of Cr, Ru and Os were tested too, unless a doubt says otherwise, but are taken as open shells only where all four functionals prefer that by 8 kJ/mol or more, since exact exchange favours it. Other singlet molecules are restricted and untested. r²SCAN has no exact exchange, and usually puts barriers too low. Spin–orbit coupling is left out, but for the levels of free O, OH and halogen atoms, which are from separate first-order PBE0 runs in our DFT code.", "thermal_terms": "Ideal gases at 1 bar, of rigid rotors with unscaled harmonic vibrations, each in one conformer. The entropy of modes under about 100 cm⁻¹ is damped by Grimme's formula. All the methods share these terms.", "rates": "Transition-state theory from the free reactants over each saddle, with Eckart's tunnelling. That is in series with their meeting, as hard spheres 5 Å across, and with the products' parting, by detailed balance with such a meeting (or for a single product, with its falling apart at kT/h). They're forward rates, in the limit of high pressure, with any complex in a steady state. An error of 10 kJ/mol changes one eightfold at 300 °C. The shared entropies' error can be tenfold too, and isn't in the spread."}, "known_errors": ["Against measurements on small molecules, ωB97M-V missed three of our five marks. Its reaction enthalpies are off by 7 kJ/mol on average (8%) in 27 cases with no transition metal, which passed, and by 20 (24%) in 14 with one, which missed. Its 16 rates of abstraction are off threefold on average, which passed. Its 12 other rates are off twentyfold, and their changes between like cases by 106%, which missed. The worst are its only two of transition metals: Ti(NMe2)4 with NH3 is ten million times too slow, for no known reason, and Fe(CO)4 with H2, which changes spin, 20,000 times too fast. Its 20 activation energies are off by 7 kJ/mol (42%), which missed. In that order CCSD(T), which lacks that Ti case, is off by 6%, 16%, elevenfold, eightfold and 21%. Four more cases have no calculated rate. Nearly all the rates are of silanes and germanes, and none is of Mo, W, Ru, Rh or Ir, nor of an exchange between centres, a silylation, an addition to an oxo or a transfer of O.", "In 47 random cases with a rate, most of them small, a separate search from other random starts gave one over ten times higher in 1 (2%), by 300,000 times, and over ten times lower in 2.", "DFT refines only the potential's lowest saddle for a stage, unless that fails. "], "molecules": {"W((CH3)3CN)2(N(CH3)2)2": {"spin": "singlet", "charges_e": ["W +0.65"], "dipole_D": 0.29, "symmetry_number": 2}, "HCl": {"spin": "singlet", "reacting_bonds": ["H–Cl 1.28 Å, order 0.99"], "dipole_D": 1.26, "symmetry_number": 1}, "W((CH3)3CNH)((CH3)3CN)(N(CH3)2)2Cl": {"spin": "singlet", "reacting_bonds": ["W–Cl 2.50 Å, order 0.77", "H–N 1.01 Å, order 0.93"], "charges_e": ["W +0.66"], "dipole_D": 4.21, "symmetry_number": 1}}, "the_parted_bond_in_the_product": "H–Cl 2.40 Å, order 0.03", "reaction_enthalpy_at_298_K_kJ_mol": {"ωB97M-V": -94.9, "PW6B95-D3(BJ)": -96.7, "PBE0-D3(BJ)": -95.0, "r²SCAN-D4": -99.8, "range": "4.9 kJ/mol, 5% of their mean size", "signs": "agree"}, "of_which_zero_point_kJ_mol": 21.7, "reaction_entropy_at_298_K_J_mol_K": -169.4, "ωB97M-V_reaction_free_energy_at_1_bar_kJ_mol": {"100 °C": -32.3, "200 °C": -16.3, "300 °C": -0.5, "400 °C": 15.1}, "paths": [{"whole_spin": "singlet", "tries": 224, "path": "The lowest found. A lower one may exist.", "stages": [{"saddle_between": "the reactants' complex and the product, by descents on the potential, whose saddle is like this one", "imaginary_mode_cm-1": "729i", "enthalpy_over_the_free_reactants_at_298_K_kJ_mol": {"ωB97M-V": -31.8, "PW6B95-D3(BJ)": -34.1, "PBE0-D3(BJ)": -45.9, "r²SCAN-D4": -50.9, "range": "19.1 kJ/mol, 47% of their mean size", "signs": "agree"}, "of_which_zero_point_kJ_mol": 2.1, "entropy_at_298_K_J_mol_K": -157.3, "parting": ["H–Cl 1.49 Å, order 0.64"], "forming": ["W–Cl 3.83 Å, order 0.10", "H–N 1.40 Å, order 0.28"], "charge_on_the_first_reactants_atoms_e": 0.23, "structure_Å": "W 0.00 0.00 0.00; C 1.42 3.13 -0.70; H 1.75 4.15 -0.96; H 1.97 2.42 -1.34; H 1.68 2.93 0.35; C -0.09 3.00 -0.92; C -0.85 3.97 0.00; H -1.93 3.86 -0.13; H -0.60 3.77 1.05; H -0.57 5.01 -0.23; C -0.44 3.27 -2.39; H -1.52 3.16 -2.56; H -0.14 4.29 -2.67; H 0.09 2.55 -3.04; N -0.52 1.64 -0.58; C 3.23 -1.57 1.50; H 2.44 -1.94 2.17; H 3.24 -2.21 0.60; H 4.20 -1.66 2.00; C 2.96 -0.10 1.11; C 2.89 0.77 2.38; H 3.85 0.73 2.92; H 2.68 1.81 2.11; H 2.09 0.41 3.04; C 4.04 0.41 0.16; H 3.85 1.45 -0.12; H 5.04 0.34 0.63; H 4.06 -0.20 -0.76; N 1.67 -0.04 0.45; C -1.47 -1.48 -2.07; H -2.23 -0.84 -1.60; H -1.37 -1.16 -3.12; H -1.83 -2.52 -2.04; N -0.19 -1.37 -1.37; C 0.84 -2.21 -1.95; H 0.55 -3.28 -1.91; H 1.01 -1.95 -3.01; H 1.79 -2.09 -1.40; C -0.83 -1.70 2.22; H -0.11 -2.31 1.65; H -0.39 -1.50 3.22; H -1.75 -2.30 2.36; N -1.13 -0.47 1.51; C -2.12 0.36 2.18; H -2.35 1.25 1.59; H -1.76 0.67 3.18; H -3.06 -0.21 2.32; Cl -3.37 1.48 -1.06; H -1.90 1.52 -0.85"}]}], "rates": {"°C": [100, 200, 300, 400], "log10_rate_constant_cm3_per_molecule_and_s": {"ωB97M-V": [-10.2, -10.9, -11.4, -11.7], "PW6B95-D3(BJ)": [-10.0, -10.7, -11.2, -11.5], "PBE0-D3(BJ)": [-9.4, -9.7, -10.2, -10.6], "r²SCAN-D4": [-9.4, -9.5, -9.8, -10.2], "range": [0.8, 1.4, 1.6, 1.5]}, "ωB97M-V_log10_chance_per_collision": [-0.8, -1.6, -2.1, -2.4], "ωB97M-V_limited_at_300_°C_by": "a saddle", "ωB97M-V_tunnelling_factor_at_the_highest_saddle": [1.0, 1.0, 1.0, 1.0]}, "doubts": ["A single product has to lose its energy in collisions, so at a reactor's low pressure the rate can be far lower, or the product may fall apart in another way.", "Some of these results are doubtful; see the notes after them."], "notes_on_the_results": {"doubts": ["Its highest saddle lies below the free reactants in electronic energy, where transition-state theory overstates the rate. No barrier was sought on the way into the complex before it."]}, "run_times": ["search over shapes, conformers and spins, with the learned potential OrbMol-v2, 2 runs (47 to 49 atoms): 465 to 479 s each on 16 vCPUs (AMD EPYC).", "ωB97X-D3(BJ) relaxations and vibrations, and single points in four functionals, in PySCF, 2 runs (47 to 49 atoms): 10,201 to 15,971 s each on 32 vCPUs (AMD EPYC).", "search over shapes, conformers and spins, with the learned potential OrbMol-v2 (2 atoms): 10 s on 4 vCPUs (AMD EPYC).", "ωB97X-D3(BJ) relaxations and vibrations, and single points in four functionals, in PySCF (2 atoms): 8 s on 4 vCPUs (AMD EPYC).", "search for a reaction's path, with the learned potential OrbMol-v2 (49 atoms): 3,561 s on 16 vCPUs (Intel Xeon).", "ωB97X-D3(BJ) saddle search and vibrations, and single points in four functionals, in PySCF (49 atoms): 17,333 s on 32 vCPUs (AMD EPYC).", "ωB97X-D3(BJ) relaxation of a complex, in PySCF (49 atoms): 18,310 s on 32 vCPUs (AMD EPYC).", "search for a reaction's path, with the learned potential OrbMol-v2 (49 atoms): 3,364 s on 32 vCPUs (AMD EPYC)."]}